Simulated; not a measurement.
{"property": "nucleation of a metal on a surface: a small cluster, flat against heaped", "metal": "Rh", "atoms": 4, "substrate": "Cu(111)", "series": ["Rh clusters on Cu(111), by the number of atoms", "Clusters of 4 atoms on Cu(111), by the metal", "Clusters of 4 Rh atoms, by the substrate"], "slab": "The slab was cut from the bulk crystal, and its lowest 32 atoms are held. Its cell has 64 atoms.", "method": "Plane-wave PAW DFT in our DFT code, with a dipole correction, a 3×3 k-mesh and 0.15 eV of Gaussian smearing, from which the energies are extrapolated to none. r²SCAN+rVV10 (cutoff 450 eV) chose the structures. RPBE (420 eV) and PBEsol (420 eV) relaxed those again wherever they give a value, with no wider search. Each of these has its own lattice constant. r²SCAN+rVV10 in VASP (600 eV) gives single points on r²SCAN+rVV10's structures, for which two starts of the spins were tried. In our DFT code each final energy had a search for lower electronic states with collinear spins, which doesn't try every magnetic order. There is no spin–orbit, zero-point or thermal term, and no vibrations were calculated. The free atom is in each method's lowest state, which needn't be the real atom's.", "search": "The learned potentials PET-MAD-S v1.6.0 and PET-OMat-S v1.0.0 (with D3) relaxed 200 random, grown and altered starts, and any that split or came within 4.3 Å of its periodic image was dropped. r²SCAN+rVV10 at 450 eV on a 2×2 k-mesh shifted off Γ began to relax 11 of their low structures, and went on with 5, of which 3 had the full settings. A potential also chose some of the relaxations' steps, but every structure here ends on DFT's own forces (at most 0.06 eV/Å, or 0.08 in the other relaxed methods).", "definitions": "A cluster is heaped if an atom sits on top of others, or stands over 1.2 Å above one and clearly further from the slab, so an upright one counts. Any other is called flat, and can be tilted, puckered or even three-dimensional. Either may be a saddle. One under which a bond of the slab has parted counts apart, as reacted. Reactions, alloying and defects weren't searched for. But for their difference, the energies are of the lower of flat and heaped, and a positive binding is a gain.", "known_errors": "This method missed our own marks against measurements. In r²SCAN+rVV10, dimers' binding on metals had a median error of 47% (0.09 eV; always guessing the measured median gives 34%), too strong in 6 of 14, with the right sign in 10 of 11 changes over 0.1 eV. Lone atoms' binding, nearly all on metals, had a median error of 26% (0.53 eV; always guessing the measured median gives 15%), too strong in 21 of 26, with the right sign in 48 of 62 changes over 0.1 eV. Whether the flat cluster of six is the lower gave the observed wetting in 50 of 59 pairs, and wrongly said 'wets' in 9 and 'does not wet' in 0, while guessing that metals alone are wetted gets 50. No nitride, silica or passivated face was among these. A search of twice the effort from another seed, on 25 random pairs of this sort, ended over 0.1 eV lower for 8 of 129 structures and as much higher for 1 (by at most 1.2 eV, or 11% of that one's binding against free atoms). It found 6 forms that the first hadn't, and missed 3. With a denser mesh (and a metal one layer thicker) or a wider sheet, the binding per atom of 12 clusters of four against free atoms moved by at most 0.09 eV (2%). Heaped less flat moved by at most 0.11 eV (10% of its mean size), but for one case whose new search missed the lowest heap, by 2.0 eV.", "energies_eV": {"heaped less flat, for the whole cluster (positive if flat is lower)": {"r²SCAN+rVV10": 1.59, "RPBE": 1.12, "PBEsol": 1.41}, "binding per atom, against lone adatoms": {"r²SCAN+rVV10": 1.0, "RPBE": 0.84, "PBEsol": 1.02}, "binding of the last atom, against a lone adatom": {"r²SCAN+rVV10": 1.59, "RPBE": 1.28, "PBEsol": 1.59}, "energy per atom over the bulk metal": {"r²SCAN+rVV10": 1.32, "RPBE": 1.16, "PBEsol": 1.48}, "binding per atom, against free atoms": {"r²SCAN+rVV10": 4.47, "RPBE": 3.82, "PBEsol": 5.2, "r²SCAN+rVV10 in VASP": 4.47}, "binding against two clusters, of 2 and 2 atoms": {"r²SCAN+rVV10": 1.77, "RPBE": 1.57, "PBEsol": 2.0}}, "agreement_on_the_sign": {"heaped less flat, for the whole cluster (positive if flat is lower)": "all 3 methods agree", "binding per atom, against lone adatoms": "all 3 methods agree"}, "changes_of_form": ["In r²SCAN+rVV10 in VASP the heaped cluster gave no value."], "structures_in_r²SCAN+rVV10": {"surface_cell_ang": [[10.07, 0.0], [5.04, 8.72]], "flat": {"shape": "planar", "raised_atoms": 0, "distances_between_neighbours_ang": [2.45, 2.45, 2.45, 2.46], "each_atom's_nearest_in_the_slab_ang": ["Cu 2.48, Cu 2.54, Cu 2.54", "Cu 2.48, Cu 2.54, Cu 2.55", "Cu 2.48, Cu 2.54, Cu 2.56", "Cu 2.48, Cu 2.55, Cu 2.55"], "heights_over_the_clean_slab's_highest_atom_but_H_ang": [2.0, 2.0, 2.01, 2.01], "largest_move_of_a_slab_atom_but_H_ang": 0.14, "bader_charge_e": -0.39, "atoms'_Hirshfeld_moments_muB": [1.2, 1.2, 1.2, 1.2], "moment_of_the_cell_muB": 5.0, "work_function_eV": 4.43, "binding_within_the_cluster_lifted_off_and_frozen_eV": 8.73, "binding_of_that_frozen_cluster_to_the_slab_eV": 9.13, "distance_to_its_periodic_image_ang": 6.8, "atoms_from_its_middle_ang": ["Rh -0.45 1.68 0.00", "Rh -1.68 -0.45 -0.01", "Rh 0.45 -1.68 0.00", "Rh 1.68 0.45 0.01"], "nearest_slab_atoms_ang": ["Cu -0.62 -1.09 -2.15", "Cu 0.65 1.11 -2.15", "Cu -3.17 -1.09 -1.96", "Cu 0.66 -3.28 -1.95", "Cu -0.63 3.30 -1.95", "Cu -1.92 1.12 -2.00", "Cu 3.18 1.09 -1.95", "Cu 1.94 -1.11 -2.00", "Cu -1.88 -3.25 -1.92"]}, "heaped": {"shape": "three-dimensional", "raised_atoms": 1, "distances_between_neighbours_ang": [2.42, 2.43, 2.43, 2.73, 2.73, 2.73], "each_atom's_nearest_in_the_slab_ang": ["Cu 3.85", "Cu 2.45, Cu 2.45, Cu 2.55", "Cu 2.45, Cu 2.45, Cu 2.55", "Cu 2.45, Cu 2.45, Cu 2.55"], "heights_over_the_clean_slab's_highest_atom_but_H_ang": [3.81, 1.96, 1.96, 1.96], "largest_move_of_a_slab_atom_but_H_ang": 0.07, "bader_charge_e": -0.3, "atoms'_Hirshfeld_moments_muB": [1.4, 1.1, 1.1, 1.1], "moment_of_the_cell_muB": 5.1, "work_function_eV": 4.37, "binding_within_the_cluster_lifted_off_and_frozen_eV": 8.92, "binding_of_that_frozen_cluster_to_the_slab_eV": 7.35, "distance_to_its_periodic_image_ang": 7.3, "atoms_from_its_middle_ang": ["Rh 0.00 0.00 1.38", "Rh 0.00 -1.58 -0.46", "Rh -1.37 0.78 -0.46", "Rh 1.36 0.79 -0.46"], "nearest_slab_atoms_ang": ["Cu 1.24 2.24 -2.43", "Cu 2.56 -0.05 -2.43", "Cu 1.31 -2.21 -2.43", "Cu -1.26 2.24 -2.43", "Cu -2.57 -0.04 -2.43", "Cu -1.32 -2.21 -2.43", "Cu 0.00 0.00 -2.47", "Cu 3.76 2.17 -2.35", "Cu -3.77 2.17 -2.36", "Cu -0.01 -4.35 -2.36"]}}, "lone_adatom": {"binding_against_the_free_atom_eV": {"r²SCAN+rVV10": 3.47, "RPBE": 2.98, "PBEsol": 4.18}, "in_r²SCAN+rVV10": {"each_atom's_nearest_in_the_slab_ang": ["Cu 2.40, Cu 2.40, Cu 2.41"], "heights_over_the_clean_slab's_highest_atom_but_H_ang": [1.84], "largest_move_of_a_slab_atom_but_H_ang": 0.07, "bader_charge_e": -0.13, "atoms'_Hirshfeld_moments_muB": [1.1], "moment_of_the_cell_muB": 1.4, "work_function_eV": 4.55}}, "free_atom's_unpaired_electrons": {"r²SCAN+rVV10": 3.0, "RPBE": 3.0, "PBEsol": 3.0, "r²SCAN+rVV10 in VASP": 3.0}, "bulk_metal_cohesive_energy_eV": {"r²SCAN+rVV10": 5.79, "RPBE": 4.99, "PBEsol": 6.68}, "clean_slab_in_r²SCAN+rVV10": {"work_function_eV": 4.93}, "other_runs": "Those of the lone adatom, the clean slab and the other references are in this pair's record of two atoms, and each smaller cluster's in its own.", "run_times": ["search for a cluster's structures on the learned potential PET-MAD-S v1.6.0 (68 atoms): 579 s on 8 vCPUs (AMD EPYC).", "search for a cluster's structures on the learned potential PET-OMat-S v1.0.0 (68 atoms): 213 s on 8 vCPUs (Intel Xeon).", "r²SCAN+rVV10 points of a first look at a cluster (first steps chosen on PET-MAD-S v1.6.0, corrected to them), in our DFT code, 7 runs (68 atoms): 185 to 415 s each on 8 vCPUs (AMD EPYC).", "r²SCAN+rVV10 points of a first look at a cluster (first steps chosen on PET-OMat-S v1.0.0, corrected to them), in our DFT code, 4 runs (68 atoms): 243 to 553 s each on 8 vCPUs (AMD EPYC, Intel Xeon).", "r²SCAN+rVV10 points that relax a cluster, with the search for lower states (first steps chosen on PET-OMat-S v1.0.0, corrected to them), in our DFT code, 2 runs (68 atoms): 840 to 956 s each on 16 vCPUs (AMD EPYC).", "r²SCAN+rVV10 points that relax a cluster, with the search for lower states (first steps chosen on PET-MAD-S v1.6.0, corrected to them), in our DFT code (68 atoms): 880 s on 16 vCPUs (AMD EPYC).", "RPBE points that relax a cluster, with the search for lower states (first steps chosen on PET-OMat-S v1.0.0, corrected to them), in our DFT code, 2 runs (68 atoms): 617 to 660 s each on 16 vCPUs (AMD EPYC, Intel Xeon).", "PBEsol points that relax a cluster, with the search for lower states (first steps chosen on PET-OMat-S v1.0.0, corrected to them), in our DFT code, 2 runs (68 atoms): 327 to 446 s each on 16 vCPUs (AMD EPYC).", "r²SCAN+rVV10 single points of a cluster lifted off its slab, with the search for lower states, in our DFT code, 2 runs (4 atoms): 353 to 418 s each on 8 vCPUs (AMD EPYC)."]}